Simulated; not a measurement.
{"material": "Fm-3m ZrC(100) on P6₃/mmc K₃Sb(0001)", "family": "metals on semiconductors and insulators", "design": {"substrate": "K3Sb", "film": "ZrC", "fit": 1}, "method": "One abrupt interface between two stoichiometric slabs in vacuum, at 0 K, with the film strained to the substrate. Indices are on the axes of each space group's standard setting. Each crystal was relaxed beforehand in r²SCAN+rVV10 in VASP. The learned potential PET-MAD ranked its faces and endings, and with D3 chose the arrangement, and but for magnetic metals and some other magnets set the film's thinning and inner displacements and each slab's far face, which DFT holds as they are. r²SCAN+rVV10 in our DFT code (PAW, 480 eV, dipole correction) relaxed up to 6 Å on each side of the interface, and the same atoms of each slab alone, for up to three pairs of endings. The values are those of the pair with the highest work of separation less the cost of its two cuts, which is the potential's less what the bare slabs gain in DFT. Band edges are those of the unstrained bulk crystals in HSE06, plus any spin–orbit shift from r²SCAN in VASP, lined up by the atoms' potentials in each slab's middle, and followed to the interface along any field there.", "check_against_measurements": {"summary": "The barriers were compared with published measurements on 249 pairs, whatever face was measured and with a pair's two barriers related by its measured gap, and were 0.45 eV off for electrons and 0.53 for holes (root mean square), with the largest misses on wide gaps. Their differences between two substrates under one metal beat predicting none, though for electrons only narrowly without the gaps of over 5 eV, but those between two metals on one substrate didn't: they were 0.44 eV off against 0.38, though 70% of those measured at 0.2 eV or more had the right sign. The works were compared with those of 62 pairs, mostly from liquid drops on ceramics or glass and then raised by 28% (the median by which the solid metals' calculated surface energies exceed their liquids' measured surface tensions), and were 0.76 J/m² too high on average, most of all on nitrides, SiC and diamond, and their differences were worse than predicting none (1.04 against 0.54 J/m²). The dipole is unchecked. Where two metals' barriers were calculated to differ by 0.65 eV or more, the measured difference was typically a third of that, so a ranking of metals is the calculation's, and may not hold in real contacts. The 25 electron barriers that were calculated at 0.6 eV or less, with 1.5 eV or more for holes, were 0.5 eV too low on average. About a fifth of the library was added after this comparison: most of its magnets, ordered alloys and semimetals, every crystal of over 24 atoms, and those with Pr, Nd or a noble gas. Eleven electron barriers with those metals, seven of them Cr's, were then 0.77 eV off, or 0.43 without Cr on BN, which was 2.2 eV too low. Three more were stopped unfinished.", "properties": {"electron barrier": {"bar": "missed, with an error in a change of substrate of 0.63 eV, against a bar of 0.40 and 1.31 for predicting no change", "least_change_taken_as_resolved": "0.65 eV"}, "hole barrier": {"bar": "missed, with an error in a change of substrate of 0.80 eV, against a bar of 0.40 and 1.71 for predicting no change", "least_change_taken_as_resolved": "0.8 eV"}}, "failed": {"a barrier's change between two metals on one substrate": "an error of 0.44 eV, against a bar of 0.40 and 0.38 for predicting no change", "work of separation": "an error in a change of 1.04 J/m², against a bar of 0.45 and 0.54 for predicting no change"}}, "warnings": ["Nothing tests how far the two crystals would react in time, or whether this interface could be grown. Other faces, endings or oxygen contents can give very different values."], "caution": "Some of these results are doubtful; see the notes after them.", "substrate": {"formula": "K3Sb", "space_group": "P6_3/mmc", "lattice_lengths_A": [6.03, 6.03, 10.693], "face": "(0001)", "cells_in_the_ending": 1, "outer_planes_before_relaxing": "K, KSb at 1.8 Å", "on_the_relaxed_bare_face": "each element's outermost atom lies at a depth of 0.0 Å for K and 1.8 Å for Sb", "hse06_gap_eV": 0.87, "r2scan_rvv10_gap_without_spin_orbit_coupling_eV": 0.79, "spin_orbit_coupling_included": true, "bare_ionisation_energy_eV": 2.55, "bare_electron_affinity_eV": 1.68}, "film": {"formula": "ZrC", "space_group": "Fm-3m", "lattice_lengths_A": [4.705, 4.705, 4.705], "face": "(100)", "cells_in_the_ending": 1, "outer_planes_before_relaxing": "ZrC, ZrC at 2.4 Å", "on_the_relaxed_bare_face": "each element's outermost atom lies at a depth of 0.0 Å for C and 0.1 Å for Zr", "note": "The lattice lengths are the unstrained crystal's, and the bare levels the strained film's.", "bare_work_function_eV": 3.97}, "fit": "15 cells of ZrC(100) on 5 of K₃Sb(0001), with [01-2] along [1-100], in 157.5 Å² and 250 atoms; the film is strained by −0.7% and −4.5% in the plane and +1.1% along its normal", "values": {"electron_barrier_eV": 0.63, "hole_barrier_eV": 0.24, "work_of_separation_J_per_m2": 0.4, "shortest_distance_across_A": 2.99, "interface_dipole_eV": 1.67}, "standard_errors": {}, "definitions": {"electron_barrier_eV": "The substrate's conduction edge less the Fermi level.", "hole_barrier_eV": "The Fermi level less the substrate's valence edge.", "work_of_separation_J_per_m2": "The energy to part the interface into two relaxed slabs, with the film still strained.", "shortest_distance_across_A": "The shortest distance between an atom of the substrate and one of the film.", "interface_dipole_eV": "How far joining raises the film's levels against the substrate's, from where a common vacuum level puts them."}, "search": ["the learned potential PET-MAD, with D3's dispersion, relaxed 32 placings, and has a work of separation of 0.49 J/m² for this one", "K₃Sb ends, before relaxing and in one cell of its face, in K, KSb at 1.8 Å", "ZrC ends, before relaxing and in one cell of its face, in ZrC, ZrC at 2.4 Å"], "other_endings": [], "bonding": "shortest distance across 2.99 Å (C–K, the film's atom first); contacts within 1.17 times their covalent radii and 0.7 Å of both atoms' shortest: C–K 3.2 per nm² at 2.99–3.08 Å, Zr–K 7.0 per nm² at 3.38–4.27 Å", "structure": {"cell_A": [[0.0, 10.444, 0.0], [-15.075, -5.222, 0.0], [0.0, 0.0, 50.4]], "symbols": "K K Sb K K K Sb K K K Sb K K K Sb K K K Sb K K K Sb K K K Sb K K K Sb K K K Sb K K K Sb K K K Sb K K K Sb K K K Sb K K K Sb K K K Sb K K K Sb K K K Sb K K K Sb K K K Sb K K K Sb K K K Sb K K K Sb K K K Sb K K K Sb K K K Sb K Zr C Zr C Zr C Zr C Zr C Zr C Zr C Zr C Zr C Zr C Zr C Zr C Zr C Zr C Zr C Zr C Zr C Zr C Zr C Zr C Zr C Zr C Zr C Zr C Zr C Zr C Zr C Zr C Zr C Zr C Zr C Zr C Zr C Zr C Zr C Zr C Zr C Zr C Zr C Zr C Zr C Zr C Zr C Zr C Zr C Zr C Zr C Zr C Zr C Zr C Zr C Zr C Zr C Zr C Zr C Zr C Zr C Zr C Zr C Zr C Zr C Zr C Zr C Zr C Zr C Zr C Zr C Zr C Zr C Zr C Zr C Zr C Zr C Zr C Zr C", "substrate_atoms": 100, "positions_from_the_learned_potential_A": [[-12.06, 3.48, 6.61], [-12.06, -0.0, 8.4], [-9.04, 1.75, 8.35], [-12.07, 3.48, 10.18], [-9.05, 1.74, 11.96], [-12.06, -0.0, 13.74], [-12.06, 3.48, 13.74], [-9.05, 1.74, 15.53], [-12.06, 3.48, 17.3], [-12.06, -0.0, 19.09], [-9.05, 1.74, 19.09], [-12.06, 3.48, 20.87], [-9.05, 1.74, 22.65], [-12.06, -0.0, 24.44], [-12.06, 3.48, 24.44], [-9.05, 1.74, 26.22], [-12.31, 3.31, 28.1], [-11.93, 0.18, 30.75], [-9.07, 1.91, 29.61], [-11.33, 4.0, 31.39], [-6.03, 3.48, 6.61], [-6.03, -0.0, 8.4], [-3.01, 1.75, 8.35], [-6.04, 3.48, 10.18], [-3.02, 1.74, 11.96], [-6.03, -0.0, 13.74], [-6.03, 3.48, 13.74], [-3.02, 1.74, 15.53], [-6.03, 3.48, 17.3], [-6.03, -0.0, 19.09], [-3.02, 1.74, 19.09], [-6.03, 3.48, 20.87], [-3.02, 1.74, 22.65], [-6.03, -0.0, 24.44], [-6.03, 3.48, 24.44], [-3.02, 1.74, 26.22], [-5.79, 3.28, 28.11], [-6.1, 0.03, 30.77], [-2.94, 1.66, 29.83], [-6.81, 3.85, 31.41], [-9.04, -1.74, 6.61], [-9.04, 5.22, 8.4], [-6.02, 6.97, 8.35], [-9.05, -1.75, 10.18], [-6.03, 6.96, 11.96], [-9.05, 5.22, 13.74], [-9.05, -1.74, 13.74], [-6.03, 6.96, 15.53], [-9.05, -1.74, 17.3], [-9.05, 5.22, 19.09], [-6.03, 6.96, 19.09], [-9.05, -1.74, 20.87], [-6.03, 6.96, 22.65], [-9.05, 5.22, 24.44], [-9.05, -1.74, 24.44], [-6.03, 6.96, 26.22], [-9.03, -1.37, 28.1], [-9.03, 5.33, 28.7], [-6.07, 7.05, 29.74], [-9.13, -2.51, 31.38], [-15.07, -1.74, 6.61], [-15.07, 5.22, 8.4], [-12.05, -3.48, 8.35], [-0.01, 3.48, 10.18], [-12.06, -3.48, 11.96], [0.0, 0.0, 13.74], [0.0, 3.48, 13.74], [-12.06, -3.48, 15.53], [0.0, 3.48, 17.3], [0.0, 0.0, 19.09], [-12.06, -3.48, 19.09], [0.0, 3.48, 20.87], [-12.06, -3.48, 22.65], [0.0, 0.0, 24.44], [0.0, 3.48, 24.44], [-12.06, -3.48, 26.22], [-15.05, -1.74, 28.08], [-14.93, 5.18, 30.55], [-12.02, -3.41, 29.63], [-15.07, -1.64, 31.36], [-3.01, 8.7, 6.61], [-3.01, 5.22, 8.4], [-15.07, 1.75, 8.35], [-3.02, 8.7, 10.18], [0.0, 6.96, 11.96], [-3.02, 5.22, 13.74], [-3.02, 8.7, 13.74], [0.0, 6.96, 15.53], [-3.02, 8.7, 17.3], [-3.02, 5.22, 19.09], [0.0, 6.96, 19.09], [-3.02, 8.7, 20.87], [0.0, 6.96, 22.65], [-3.02, 5.22, 24.44], [-3.02, 8.7, 24.44], [0.0, 6.96, 26.22], [-3.05, 8.71, 28.07], [-3.18, 5.12, 30.69], [-0.06, 6.86, 29.86], [-2.95, 8.66, 31.34], [-13.55, 0.18, 43.7], [-14.55, 2.26, 43.79], [-14.55, 2.27, 41.38], [-13.55, 0.18, 41.42], [-13.55, 0.18, 39.04], [-14.55, 2.27, 39.04], [-14.56, 2.26, 36.7], [-13.55, 0.18, 36.65], [-13.56, 0.19, 34.38], [-14.55, 2.27, 34.35], [-1.49, 6.44, 43.7], [-2.49, 8.53, 43.79], [-2.49, 8.53, 41.38], [-1.49, 6.44, 41.42], [-1.49, 6.44, 39.04], [-2.49, 8.53, 39.04], [-2.5, 8.53, 36.68], [-1.49, 6.44, 36.63], [-1.48, 6.45, 34.34], [-2.5, 8.53, 34.25], [-0.48, 9.58, 43.7], [-1.49, 1.22, 43.79], [-1.49, 1.22, 41.38], [-0.48, 9.58, 41.42], [-0.48, 9.58, 39.04], [-1.49, 1.22, 39.04], [-1.49, 1.22, 36.69], [-0.49, 9.58, 36.66], [-0.48, 9.57, 34.41], [-1.48, 1.22, 34.31], [-14.56, -2.96, 43.7], [-0.48, 4.35, 43.79], [-0.48, 4.36, 41.38], [-14.56, -2.96, 41.42], [-14.55, -2.96, 39.04], [-0.48, 4.35, 39.04], [-0.49, 4.36, 36.68], [-14.55, -2.96, 36.66], [-14.55, -2.97, 34.43], [-0.49, 4.34, 34.26], [-5.51, 4.35, 43.7], [-6.51, 6.44, 43.79], [-6.51, 6.44, 41.38], [-5.51, 4.35, 41.42], [-5.51, 4.35, 39.04], [-6.51, 6.44, 39.04], [-6.51, 6.45, 36.7], [-5.51, 4.35, 36.67], [-5.51, 4.36, 34.44], [-6.53, 6.43, 34.34], [-4.5, 7.49, 43.7], [-5.51, -0.87, 43.79], [-5.51, -0.87, 41.38], [-4.5, 7.49, 41.42], [-4.5, 7.49, 39.04], [-5.51, -0.87, 39.04], [-5.5, -0.87, 36.69], [-4.5, 7.49, 36.64], [-4.52, 7.48, 34.37], [-5.5, -0.86, 34.25], [-3.5, 0.18, 43.7], [-4.5, 2.26, 43.79], [-4.5, 2.27, 41.38], [-3.5, 0.18, 41.42], [-3.5, 0.18, 39.04], [-4.5, 2.27, 39.04], [-4.5, 2.27, 36.69], [-3.5, 0.17, 36.64], [-3.5, 0.2, 34.36], [-4.52, 2.27, 34.32], [-2.49, 3.31, 43.7], [-3.5, 5.4, 43.79], [-3.5, 5.4, 41.38], [-2.49, 3.31, 41.42], [-2.49, 3.31, 39.04], [-3.5, 5.4, 39.04], [-3.49, 5.4, 36.68], [-2.49, 3.31, 36.64], [-2.5, 3.3, 34.35], [-3.5, 5.4, 34.23], [-9.53, 2.26, 43.7], [-10.53, 4.35, 43.79], [-10.53, 4.36, 41.38], [-9.53, 2.26, 41.42], [-9.53, 2.27, 39.04], [-10.53, 4.35, 39.04], [-10.54, 4.35, 36.68], [-9.53, 2.27, 36.63], [-9.52, 2.26, 34.34], [-10.54, 4.35, 34.25], [-8.52, 5.4, 43.7], [-9.53, -2.96, 43.79], [-9.53, -2.96, 41.38], [-8.52, 5.4, 41.42], [-8.52, 5.4, 39.04], [-9.53, -2.96, 39.04], [-9.53, -2.96, 36.69], [-8.53, 5.4, 36.66], [-8.53, 5.4, 34.42], [-9.53, -2.95, 34.26], [-7.52, -1.91, 43.7], [-8.52, 0.18, 43.79], [-8.52, 0.18, 41.38], [-7.52, -1.91, 41.42], [-7.52, -1.91, 39.04], [-8.52, 0.18, 39.04], [-8.52, 0.18, 36.69], [-7.52, -1.91, 36.65], [-7.51, -1.92, 34.4], [-8.52, 0.16, 34.3], [-6.51, 1.22, 43.7], [-7.52, 3.31, 43.79], [-7.52, 3.31, 41.38], [-6.52, 1.22, 41.42], [-6.51, 1.22, 39.04], [-7.52, 3.31, 39.04], [-7.53, 3.31, 36.7], [-6.51, 1.22, 36.66], [-6.51, 1.23, 34.41], [-7.51, 3.32, 34.27], [-12.54, 3.31, 43.7], [-13.55, 5.4, 43.79], [-13.55, 5.4, 41.38], [-12.55, 3.31, 41.42], [-12.54, 3.31, 39.04], [-13.55, 5.4, 39.04], [-13.54, 5.4, 36.7], [-12.54, 3.31, 36.66], [-12.56, 3.3, 34.43], [-13.55, 5.39, 34.29], [-11.54, 6.44, 43.7], [-12.54, -1.91, 43.79], [-12.54, -1.91, 41.38], [-11.54, 6.44, 41.42], [-11.54, 6.44, 39.04], [-12.54, -1.91, 39.04], [-12.54, -1.91, 36.69], [-11.54, 6.44, 36.64], [-11.55, -3.99, 34.35], [-12.55, -1.9, 34.3], [-10.54, -0.87, 43.7], [-11.54, 1.22, 43.79], [-11.54, 1.22, 41.38], [-10.54, -0.87, 41.42], [-10.53, -0.87, 39.04], [-11.54, 1.22, 39.04], [-11.54, 1.22, 36.69], [-10.53, -0.87, 36.65], [-10.54, -0.86, 34.41], [-11.54, 1.22, 34.25]], "relaxed_positions_A": [[-12.06, 3.48, 6.61], [-12.06, -0.0, 8.4], [-9.04, 1.75, 8.35], [-12.07, 3.48, 10.18], [-9.05, 1.74, 11.96], [-12.06, 0.0, 13.74], [-12.06, 3.48, 13.74], [-9.05, 1.74, 15.53], [-12.06, 3.48, 17.3], [-12.06, 0.0, 19.09], [-9.05, 1.74, 19.09], [-12.06, 3.48, 20.87], [-9.05, 1.74, 22.65], [-12.06, 0.0, 24.44], [-12.06, 3.48, 24.44], [-9.05, 1.74, 26.22], [-12.31, 3.29, 28.04], [-11.92, 0.2, 30.74], [-9.04, 1.92, 29.63], [-11.25, 4.06, 31.37], [-6.03, 3.48, 6.61], [-6.03, -0.0, 8.4], [-3.01, 1.75, 8.35], [-6.04, 3.48, 10.18], [-3.02, 1.74, 11.96], [-6.03, 0.0, 13.74], [-6.03, 3.48, 13.74], [-3.02, 1.74, 15.53], [-6.03, 3.48, 17.3], [-6.03, 0.0, 19.09], [-3.02, 1.74, 19.09], [-6.03, 3.48, 20.87], [-3.02, 1.74, 22.65], [-6.03, 0.0, 24.44], [-6.03, 3.48, 24.44], [-3.02, 1.74, 26.22], [-5.78, 3.28, 28.04], [-6.11, 0.02, 30.74], [-2.94, 1.65, 29.81], [-6.81, 3.88, 31.39], [-9.04, -1.74, 6.61], [-9.04, 5.22, 8.4], [-6.02, 6.97, 8.35], [-9.05, -1.75, 10.18], [-6.03, 6.96, 11.96], [-9.05, 5.22, 13.74], [-9.05, -1.74, 13.74], [-6.03, 6.96, 15.53], [-9.05, -1.74, 17.3], [-9.05, 5.22, 19.09], [-6.03, 6.96, 19.09], [-9.05, -1.74, 20.87], [-6.03, 6.96, 22.65], [-9.05, 5.22, 24.44], [-9.05, -1.74, 24.44], [-6.03, 6.96, 26.22], [-9.04, -1.36, 28.04], [-9.03, 5.32, 28.53], [-6.06, 7.0, 29.67], [-9.09, -2.53, 31.37], [-15.07, -1.74, 6.61], [-15.07, 5.22, 8.4], [-12.05, -3.48, 8.35], [-0.01, 3.48, 10.18], [-12.06, -3.48, 11.96], [0.0, 0.0, 13.74], [0.0, 3.48, 13.74], [-12.06, -3.48, 15.53], [0.0, 3.48, 17.3], [0.0, 0.0, 19.09], [-12.06, -3.48, 19.09], [0.0, 3.48, 20.87], [-12.06, -3.48, 22.65], [0.0, 0.0, 24.44], [0.0, 3.48, 24.44], [-12.06, -3.48, 26.22], [-15.05, -1.75, 27.99], [-14.89, 5.2, 30.61], [-12.02, -3.38, 29.66], [-15.05, -1.62, 31.34], [-3.01, 8.7, 6.61], [-3.01, 5.22, 8.4], [-15.07, 1.75, 8.35], [-3.02, 8.7, 10.18], [0.0, 6.96, 11.96], [-3.02, 5.22, 13.74], [-3.02, 8.7, 13.74], [0.0, 6.96, 15.53], [-3.02, 8.7, 17.3], [-3.02, 5.22, 19.09], [0.0, 6.96, 19.09], [-3.02, 8.7, 20.87], [0.0, 6.96, 22.65], [-3.02, 5.22, 24.44], [-3.02, 8.7, 24.44], [0.0, 6.96, 26.22], [-3.05, 8.69, 27.98], [-3.21, 5.11, 30.7], [-0.1, 6.88, 29.81], [-2.94, 8.67, 31.3], [-13.55, 0.17, 43.76], [-14.56, 2.26, 43.84], [-14.56, 2.26, 41.43], [-13.55, 0.17, 41.48], [-13.55, 0.17, 39.09], [-14.56, 2.26, 39.09], [-14.56, 2.26, 36.74], [-13.55, 0.17, 36.69], [-13.55, 0.18, 34.43], [-14.55, 2.26, 34.38], [-1.49, 6.44, 43.76], [-2.5, 8.53, 43.84], [-2.5, 8.53, 41.43], [-1.49, 6.44, 41.48], [-1.49, 6.44, 39.09], [-2.5, 8.53, 39.09], [-2.5, 8.52, 36.73], [-1.5, 6.44, 36.67], [-1.48, 6.44, 34.37], [-2.5, 8.53, 34.27], [-0.49, 9.57, 43.76], [-1.49, 1.22, 43.84], [-1.49, 1.22, 41.43], [-0.49, 9.57, 41.48], [-0.49, 9.57, 39.09], [-1.49, 1.22, 39.09], [-1.49, 1.22, 36.74], [-0.49, 9.57, 36.69], [-0.48, 9.57, 34.44], [-1.48, 1.21, 34.34], [-14.56, -2.96, 43.76], [-0.49, 4.35, 43.84], [-0.49, 4.35, 41.43], [-14.56, -2.96, 41.48], [-14.56, -2.96, 39.09], [-0.49, 4.35, 39.09], [-0.49, 4.35, 36.74], [-14.56, -2.96, 36.7], [-14.55, -2.97, 34.46], [-0.48, 4.34, 34.28], [-5.51, 4.35, 43.76], [-6.52, 6.44, 43.84], [-6.52, 6.44, 41.43], [-5.51, 4.35, 41.48], [-5.51, 4.35, 39.09], [-6.52, 6.44, 39.09], [-6.51, 6.44, 36.75], [-5.51, 4.35, 36.71], [-5.51, 4.35, 34.47], [-6.52, 6.43, 34.36], [-4.51, 7.48, 43.76], [-5.51, -0.87, 43.84], [-5.51, -0.87, 41.43], [-4.51, 7.48, 41.48], [-4.51, 7.48, 39.09], [-5.51, -0.87, 39.09], [-5.51, -0.87, 36.74], [-4.5, 7.48, 36.68], [-4.52, 7.48, 34.4], [-5.51, -0.86, 34.29], [-3.5, 0.17, 43.76], [-4.51, 2.26, 43.84], [-4.51, 2.26, 41.43], [-3.5, 0.17, 41.48], [-3.5, 0.17, 39.09], [-4.51, 2.26, 39.09], [-4.5, 2.26, 36.74], [-3.5, 0.17, 36.68], [-3.5, 0.19, 34.4], [-4.52, 2.27, 34.35], [-2.5, 3.31, 43.76], [-3.5, 5.39, 43.84], [-3.5, 5.4, 41.43], [-2.5, 3.31, 41.48], [-2.5, 3.31, 39.09], [-3.5, 5.39, 39.09], [-3.49, 5.4, 36.73], [-2.49, 3.31, 36.68], [-2.5, 3.3, 34.39], [-3.5, 5.39, 34.27], [-9.53, 2.26, 43.76], [-10.54, 4.35, 43.84], [-10.54, 4.35, 41.43], [-9.53, 2.26, 41.48], [-9.53, 2.26, 39.09], [-10.54, 4.35, 39.09], [-10.54, 4.35, 36.73], [-9.53, 2.26, 36.67], [-9.53, 2.26, 34.37], [-10.54, 4.35, 34.28], [-8.53, 5.39, 43.76], [-9.53, -2.96, 43.84], [-9.53, -2.96, 41.43], [-8.53, 5.39, 41.48], [-8.53, 5.39, 39.09], [-9.53, -2.96, 39.09], [-9.54, -2.96, 36.74], [-8.53, 5.39, 36.69], [-8.53, 5.4, 34.44], [-9.53, -2.95, 34.3], [-7.52, -1.92, 43.76], [-8.53, 0.17, 43.84], [-8.53, 0.17, 41.43], [-7.52, -1.92, 41.48], [-7.52, -1.92, 39.09], [-8.53, 0.17, 39.09], [-8.53, 0.18, 36.74], [-7.52, -1.92, 36.7], [-7.52, -1.91, 34.46], [-8.52, 0.16, 34.33], [-6.52, 1.22, 43.76], [-7.52, 3.3, 43.84], [-7.52, 3.31, 41.43], [-6.52, 1.22, 41.48], [-6.52, 1.22, 39.09], [-7.52, 3.31, 39.09], [-7.53, 3.3, 36.74], [-6.52, 1.22, 36.69], [-6.51, 1.22, 34.44], [-7.51, 3.31, 34.31], [-12.55, 3.31, 43.76], [-13.55, 5.39, 43.84], [-13.55, 5.4, 41.43], [-12.55, 3.31, 41.48], [-12.55, 3.31, 39.09], [-13.55, 5.39, 39.09], [-13.55, 5.4, 36.74], [-12.54, 3.31, 36.7], [-12.56, 3.3, 34.46], [-13.56, 5.38, 34.31], [-11.54, 6.44, 43.76], [-12.55, -1.92, 43.84], [-12.55, -1.92, 41.43], [-11.54, 6.44, 41.48], [-11.54, 6.44, 39.09], [-12.55, -1.92, 39.09], [-12.55, -1.92, 36.74], [-11.54, 6.44, 36.68], [-11.55, -4.0, 34.38], [-12.55, -1.9, 34.33], [-10.54, -0.87, 43.76], [-11.54, 1.22, 43.84], [-11.54, 1.22, 41.43], [-10.54, -0.87, 41.48], [-10.54, -0.87, 39.09], [-11.54, 1.22, 39.09], [-11.54, 1.22, 36.74], [-10.54, -0.87, 36.69], [-10.54, -0.87, 34.44], [-11.55, 1.22, 34.3]], "largest_force_eV_per_A": 0.058}, "notes_on_the_results": {"known_limit": "Against measurements of liquid metals on crystals with a gap, this method's works of separation did worse than predicting no change. They are those of ideal, clean faces, and can be many times the measured ones, above all on diamond, SiC and nitrides. ", "warnings": ["The joined cell has rearranged, moving an atom of K in K₃Sb by 1.3 Å, and another search could end elsewhere."]}, "run_times": ["structure search with the learned potential PET-MAD and D3 (250 atoms): 360 s on 16 vCPUs (AMD EPYC).", "r²SCAN+rVV10 potentials and edges of a bulk crystal in our DFT code (8 atoms): 6 s on 16 vCPUs (AMD EPYC).", "HSE06 band edges of a bulk crystal in our DFT code (8 atoms): 23 s on 16 vCPUs (Intel Xeon).", "r²SCAN+rVV10 relaxation of a slab in our DFT code, 3 runs (100 to 250 atoms): 113 to 1,860 s each on 16 vCPUs (AMD EPYC).", "r²SCAN+rVV10 single point of a slab in our DFT code (250 atoms): 413 s on 60 vCPUs (AMD EPYC).", "r²SCAN+rVV10 single point of a slab in our DFT code, 2 runs (100 to 150 atoms): 141 to 365 s each on 16 vCPUs (AMD EPYC, Intel Xeon)."]}